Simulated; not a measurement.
{"material": "amorphous As₄₉Ge₈Se₄₃", "family": "chalcogenide glasses", "design": {"Ge": 8, "As": 49, "Sb": 0, "Si": 0, "Ga": 0, "chalcogens": {"Se": 100}}, "nominal_atomic_percent": {"As": 49, "Ge": 8, "Se": 43.0}, "method": "One small cell of this glass, which a learned potential quenched from the melt. r²SCAN-D3 in the DFT code relaxed the atoms without spin, in a cell whose volume the potential had set, and HSE06 was run on the result. A gap lies between a cell's highest filled and lowest empty levels at Γ. The gap without tail states leaves about four orbitals per hundred atoms out of each band. The formation energy is from the elements' crystals, with no correction. The quench is many orders of magnitude faster than any real melt's, and the glass has no hydrogen or pores, so a deposited film may be denser or lighter. This composition may crystallise or unmix when it is really melted. In tests r²SCAN-D3 lowered the potential's resting cells by 20 to 75 meV/atom, so the potential's structures are approximate.", "check_against_measurements": "None of these values has been checked against measurements.", "atoms_in_the_cell": {"As": 40, "Ge": 7, "Se": 35}, "shows_crystalline_order": false, "formation_energy_ev_per_atom": -0.022, "r2scan_gap_ev": 0.802, "r2scan_gap_without_tail_states_ev": 1.442, "hse06_gap_ev": 1.179, "hse06_gap_without_tail_states_ev": 1.883, "relaxation": {"converged": true, "steps": 13, "energy_change_ev": -1.53, "largest_force_left_ev_per_angstrom": 0.055}, "structure_from_the_learned_potential": {"cubic_cell_side_angstrom": 13.436, "positions_angstrom": {"As": [[4.325, 12.974, 12.974], [1.127, 6.851, 10.657], [1.414, 8.347, 12.663], [11.64, 1.6, 9.986], [7.043, 9.008, 10.446], [1.272, 0.714, 2.596], [7.655, 12.455, 11.788], [10.277, 4.679, 5.443], [9.883, 7.076, 11.867], [8.17, 6.8, 10.056], [4.069, 4.277, 10.153], [8.189, 6.009, 13.338], [10.645, 5.215, 7.829], [1.483, 9.912, 4.21], [2.022, 6.056, 4.202], [8.054, 7.706, 1.718], [7.812, 4.939, 5.218], [13.272, 1.556, 7.066], [4.576, 12.094, 10.641], [9.579, 4.567, 1.345], [9.561, 7.435, 8.116], [2.93, 2.4, 5.315], [3.975, 12.641, 4.754], [5.74, 9.834, 5.462], [10.691, 2.156, 5.658], [8.061, 9.064, 4.897], [3.093, 1.993, 10.572], [6.819, 9.508, 0.44], [3.608, 1.942, 13.005], [13.0, 8.278, 7.183], [12.88, 8.479, 4.685], [3.291, 8.16, 4.052], [9.498, 2.309, 8.771], [1.214, 1.937, 0.407], [2.185, 5.946, 1.687], [8.504, 10.095, 12.172], [11.196, 3.616, 13.09], [2.063, 8.067, 7.188], [9.947, 10.747, 2.581], [5.743, 0.011, 6.331]], "Ge": [[1.297, 11.81, 12.219], [4.823, 5.154, 6.77], [12.39, 13.403, 3.073], [11.306, 10.396, 4.636], [9.218, 2.284, 12.471], [7.798, 7.126, 6.412], [9.354, 13.3, 6.193]], "Se": [[3.729, 7.829, 1.71], [2.902, 4.537, 8.042], [11.84, 11.732, 1.481], [4.258, 1.266, 3.581], [2.657, 8.314, 9.523], [8.452, 0.179, 8.435], [2.828, 11.428, 0.568], [12.576, 12.339, 5.195], [7.487, 0.115, 4.694], [6.743, 3.714, 7.007], [2.232, 10.377, 6.47], [0.207, 7.125, 0.955], [10.791, 1.717, 3.308], [5.58, 8.267, 12.225], [6.552, 12.902, 0.473], [13.426, 0.372, 12.521], [9.588, 10.403, 6.334], [9.815, 13.424, 12.284], [11.295, 5.197, 11.293], [2.159, 0.649, 6.857], [0.969, 2.7, 3.925], [8.005, 2.751, 1.03], [13.293, 3.061, 8.995], [5.062, 0.874, 9.801], [12.924, 5.898, 7.321], [6.151, 11.295, 7.334], [5.341, 11.126, 3.449], [2.246, 12.012, 10.057], [4.241, 5.042, 4.413], [12.32, 13.288, 8.494], [10.302, 8.547, 1.652], [2.586, 5.266, 11.774], [5.618, 7.316, 7.436], [8.054, 3.067, 10.574], [13.196, 9.977, 12.103]]}}, "structure_relaxed_by_dft": {"cubic_cell_side_angstrom": 13.436, "positions_angstrom": {"As": [[4.319, 13.223, 12.794], [0.722, 7.209, 10.651], [1.551, 8.399, 12.686], [11.553, 1.591, 9.958], [7.106, 8.978, 10.33], [1.341, 0.676, 2.671], [7.638, 12.523, 11.619], [10.437, 4.704, 5.623], [9.942, 7.052, 11.892], [8.189, 6.737, 10.146], [3.56, 4.579, 10.138], [8.245, 6.077, 13.388], [10.675, 5.141, 8.051], [1.299, 9.792, 4.388], [2.322, 5.949, 4.027], [8.052, 7.883, 1.63], [8.004, 4.903, 5.235], [12.916, 1.339, 6.794], [4.571, 12.5, 10.373], [9.52, 4.634, 1.509], [9.655, 7.378, 8.252], [3.19, 2.126, 5.279], [4.149, 12.39, 4.544], [6.004, 9.51, 5.125], [10.579, 2.171, 5.91], [8.443, 8.893, 4.96], [2.848, 2.181, 10.565], [6.799, 9.601, 0.248], [3.485, 2.127, 13.024], [12.836, 8.254, 7.353], [12.701, 8.344, 4.878], [3.232, 8.232, 4.341], [9.316, 2.223, 8.877], [1.177, 1.934, 0.511], [2.741, 6.22, 1.571], [8.534, 10.179, 12.013], [11.131, 3.562, 13.366], [1.882, 8.128, 7.184], [9.953, 10.802, 2.694], [5.846, 13.154, 6.181]], "Ge": [[1.304, 11.898, 12.214], [4.956, 5.079, 6.664], [12.375, 0.102, 3.134], [11.285, 10.394, 4.761], [9.138, 2.281, 12.678], [7.955, 7.019, 6.531], [9.407, 13.256, 6.292]], "Se": [[3.918, 8.301, 2.001], [2.97, 4.362, 7.766], [11.744, 11.917, 1.532], [4.392, 1.06, 3.369], [2.611, 8.138, 9.506], [8.306, 0.082, 8.531], [2.988, 11.585, 0.438], [12.723, 12.294, 5.163], [7.651, 0.016, 4.651], [6.756, 3.544, 6.836], [1.919, 10.463, 6.618], [0.535, 7.136, 1.039], [10.599, 1.662, 3.538], [5.557, 8.303, 12.062], [6.464, 13.124, 0.291], [0.015, 0.445, 12.5], [9.584, 10.426, 6.47], [9.675, 13.387, 12.498], [11.413, 5.12, 11.602], [2.485, 0.385, 6.629], [1.133, 2.686, 3.932], [7.931, 2.808, 1.236], [13.056, 2.949, 8.644], [4.958, 1.341, 9.799], [12.956, 5.864, 7.639], [6.092, 10.942, 7.095], [5.731, 10.987, 3.251], [2.243, 12.147, 10.009], [4.574, 5.078, 4.287], [12.036, 13.21, 8.449], [10.307, 8.719, 1.515], [1.456, 4.956, 11.194], [5.733, 7.176, 7.511], [8.013, 3.062, 10.765], [13.276, 10.034, 12.237]]}}, "run_times": ["a learned potential's quench at 0.5 K/ps in LAMMPS, 4 melts to a run, 4 runs (400 atoms): 4,697 to 4,835 s each on 4 vCPUs (Intel Xeon).", "a learned potential's quench of 6 small cells in LAMMPS (81 atoms): 305 s on 4 vCPUs (AMD EPYC).", "r²SCAN-D3 relaxation, 6 runs (78 to 82 atoms): 130 to 487 s each on 16 vCPUs (AMD EPYC, Intel Xeon).", "r²SCAN-D3 single point, 6 runs (78 to 82 atoms): 12 to 22 s each on 16 vCPUs (AMD EPYC, Intel Xeon).", "HSE06 single point, 6 runs (78 to 82 atoms): 40 to 50 s each on 16 vCPUs (AMD EPYC)."]}